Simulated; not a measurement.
{"series": "Thermal ALD on Ni₂Al₃(10-11) from Ni(PF3)4", "what_changes": "the co-reactant", "about": "These values are gathered from the members' own records, and the series may have further members that aren't given here. A pair of members is compared in the methods that have both. The methods disagree on it if two put it in opposite orders, each by more than any stated margin, and it's otherwise too close to tell if one is within that margin. Signs are counted likewise. A percentage is null where the mean size is within the margin. Agreement between methods doesn't show that they're right.", "quantities": [{"quantity": "the width of the film's window of self-limited growth up to 400 °C, in K (25 for each temperature in it)", "methods_and_checks": ["Our own mean-field simulations of thermal ALD on one face of the film, every 25 °C from 50 to 650 °C, with rate constants from plane-wave DFT: rev-vdW-DF2's structures and vibrations, and each functional's single points. Doses are 10 Pa of the precursor for 2 s and 100 Pa of each co-reactant for 10 s. optB88-vdW is close kin to rev-vdW-DF2, and RPBE has no dispersion, which can give a molecule a false barrier to landing. The model has only the film's own surface and buries free carbon only where a quantity says so, so it can miss the decomposition that ends a real window. It assumes that by-products never return, so that an uphill cycle can run, that a dose of Si or B limits itself, and that just one layer of a compound film can react in a cycle, and mixes freely. It also assumes that H and a co-reactant's own species don't crowd the precursor's, though in DFT's layers they do. Many windows rest on that, so a note gives rev-vdW-DF2's value with shared crowding where it differs. Each cycle has its own list of steps, whose choice can change a carbon-bearing precursor's growth hundreds of times, and decide whether there is any. A full layer can jam, since a step's products need their whole size in it, which can give a false lack of growth. Growth can be very sensitive to those sizes: making one residue 7% smaller cut one cycle's a hundredfold, and giving fragments that differ only in H their own sizes, in place of one, moved some onsets by over 200 K, in several functionals alike. Growth counts as the film's where it's near its composition, the precursor doesn't go on depositing with its residues, and no one foreign solid stays favoured, with over one atom a nm² of its foreign elements on the face, through all the doses (in unlimited growth, the precursor's) of the last cycle, or of most of the last ones where they swing. One usually is after some dose, so a real film may be impure. Growth doesn't count as self-limited where a longer dose of the precursor, or of a co-reactant with Al or Zn, was found to raise the deposit steeply, to several layers. All four functionals put every checked deposition from a halide, a carbonyl or RuO4 too far uphill, by about half of its enthalpy's mean size, so a lack of growth, or etching, may be false even where they agree. This model missed our pass mark against published processes (70% of each outcome right, and temperatures within 50 K, better than guessing their median and 75% in order). So did an earlier version, whose cases guided its changes. It ran at its own doses, on flat faces, and is fitted to no case, but wasn't built blind to any. Growth counted, self-limited or not, at any temperature that the paper tried, unless one foreign solid stayed favoured. The figures are rev-vdW-DF2's. Its new cases are too few for a pass. Of 6 processes that grew the metal, it grew it in 3, but all of those are just old cases with one more dose. In 6 that grew an oxide or a nitride, it grew no metal, but nothing else either. For 7 precursors, its temperatures of decomposition were a mean 219 K from the published ones (42% of the absolute temperature; +162 K with its sign), or 120 K (23%; +40 K) if their carbon can become graphite, against 85 K for guessing their median. Many of the published ones are only upper bounds, and one is disputed. On the old cases, which are no test of the changes, it grew the metal in 19 of the 24 that did (RPBE in 4, and rev-vdW-DF2 in 2 if every adsorbate crowds every other), and wrongly in 3 of the 11 that didn't. It was off by 78 K (16%; +58 K) in 18 lowest reported temperatures of growth, against 47 K for guessing, and by 267 K (50%; +255 K) in 8 of decomposition, or 126 K (24%; +37 K) with graphite, against 86 K. Temperatures outside 50 to 650 °C count as those ends, and without graphite 9 of the 15 precursors didn't decompose below 650 °C. Most of the processes that grew the metal burn the ligands of Ru, Rh or Ir, and none confirms the model's growth from a chloride, or of a silicide or an aluminide. The model also missed our pass mark on published processes for Co, Cu, Ni, Pt, W and four nitrides, with no silicide or aluminide among them. They were listed beforehand, but the model was then changed after runs on closely related cycles, and a few weren't calculated. In rev-vdW-DF2 it grew the metal in 13 of 15 that did (7 if every adsorbate crowds every other, and 4 in RPBE), though two of those were only a Cu precursor's own decomposition. The count stayed at 13 until more of nitrogen's steps were added, which made it 14, but that came after these results had been seen, so the gain is no test. It grew the metal in just 2 of 12 more that had been set aside as poorer tests. It grew a conducting nitride in 2 of 10 that did, and only from 450 °C. Of 28 that gave an oxide, another nitride or nothing, it wrongly grew the conductor in 11 (4 with that crowding), and nothing in 14. With O₂ or O₃ as the only co-reactant, all 12 processes of Co, Cu, Ni and W really gave oxides, but it gave the metal in 7. It was off by a mean 122 K (23% of the absolute temperature; +89 K with its sign) in 11 lowest reported temperatures of growth, most of all on the nitrides, against 79 K for guessing their median. In 11 temperatures of decomposition, many only bounds and none on Cu or Ni, it was off by 264 K (51%; +264 K), or 135 K (26%; +84 K) with graphite, against 66 K. Those figures count as 650 °C the 2 that didn't grow below that, and the 7 that didn't decompose (1 with graphite)."], "members": [{"member": "Al(C2H5)3", "rev-vdW-DF2": 0.0, "r²SCAN+rVV10": 0.0, "optB88-vdW": 0.0, "RPBE": 0.0}, {"member": "Al(CH3)2Cl and then H2", "note": "Near or below the simulated amounts of C*, DFT's layers rebuild the face or react, so their saturation is unsure, and a real face may go on reacting.", "rev-vdW-DF2": 0.0, "r²SCAN+rVV10": 0.0, "optB88-vdW": 0.0, "RPBE": 0.0}, {"member": "Al(CH3)3", "note": "Near or below the simulated amounts of C*, DFT's layers rebuild the face or react, so their saturation is unsure, and a real face may go on reacting.", "rev-vdW-DF2": 0.0, "r²SCAN+rVV10": 0.0, "optB88-vdW": 0.0, "RPBE": 0.0}, {"member": "Al(CH3)3 and then H2", "note": "Near or below the simulated amounts of C*, DFT's layers rebuild the face or react, so their saturation is unsure, and a real face may go on reacting.", "rev-vdW-DF2": 0.0, "r²SCAN+rVV10": 0.0, "optB88-vdW": 0.0, "RPBE": 0.0}, {"member": "Al(CH3CH(CH2)CH3)3", "rev-vdW-DF2": 0.0, "r²SCAN+rVV10": 0.0, "optB88-vdW": 0.0, "RPBE": 0.0}, {"member": "Al(N(CH3)2)3 and then H2", "rev-vdW-DF2": 0.0, "r²SCAN+rVV10": 0.0, "optB88-vdW": 0.0, "RPBE": 0.0}, {"member": "AlCl3 and then H2", "note": "AlCl2F leaves as fast as its vapour pressure in the model allows at 150 °C in optB88-vdW. That rate is an upper bound, and the pressure can be several powers of ten off, so any etching, onset or end of growth there is unsure.", "rev-vdW-DF2": 0.0, "r²SCAN+rVV10": 0.0, "optB88-vdW": 0.0, "RPBE": 0.0}, {"member": "AlH(CH3)2", "note": "In rev-vdW-DF2, optB88-vdW and RPBE the equations couldn't be integrated at some temperatures up to 400 °C, which count as giving no growth.", "rev-vdW-DF2": 0.0, "r²SCAN+rVV10": 0.0, "optB88-vdW": 0.0, "RPBE": 0.0}, {"member": "AlH3(N(CH3)3)", "note": "In RPBE the equations couldn't be integrated at some temperatures up to 400 °C, which count as giving no growth.", "rev-vdW-DF2": 0.0, "r²SCAN+rVV10": 0.0, "optB88-vdW": 0.0, "RPBE": 0.0}, {"member": "AlI3 and then H2", "rev-vdW-DF2": 0.0, "r²SCAN+rVV10": 0.0, "optB88-vdW": 0.0, "RPBE": 0.0}], "agreement": {"margin": 25.0, "all methods but RPBE": {"on_each_member's_sign": {"agree": 0, "disagree": 0, "too_close_to_tell": 10}, "on_each_pair's_order": {"agree": 0, "disagree": 0, "too_close_to_tell": 45}}, "all methods": {"on_each_member's_sign": {"agree": 0, "disagree": 0, "too_close_to_tell": 10}, "on_each_pair's_order": {"agree": 0, "disagree": 0, "too_close_to_tell": 45}}, "r²SCAN+rVV10 against rev-vdW-DF2": {"on_each_member's_sign": {"agree": 0, "disagree": 0, "too_close_to_tell": 10}, "on_each_pair's_order": {"agree": 0, "disagree": 0, "too_close_to_tell": 45}, "mean_difference": 0.0, "mean_absolute_difference_as_percent_of_the_mean_size": null, "mean_absolute_difference_in_changes_between_members_as_percent_of_their_mean_size": null}, "optB88-vdW against rev-vdW-DF2": {"on_each_member's_sign": {"agree": 0, "disagree": 0, "too_close_to_tell": 10}, "on_each_pair's_order": {"agree": 0, "disagree": 0, "too_close_to_tell": 45}, "mean_difference": 0.0, "mean_absolute_difference_as_percent_of_the_mean_size": null, "mean_absolute_difference_in_changes_between_members_as_percent_of_their_mean_size": null}, "RPBE against rev-vdW-DF2": {"on_each_member's_sign": {"agree": 0, "disagree": 0, "too_close_to_tell": 10}, "on_each_pair's_order": {"agree": 0, "disagree": 0, "too_close_to_tell": 45}, "mean_difference": 0.0, "mean_absolute_difference_as_percent_of_the_mean_size": null, "mean_absolute_difference_in_changes_between_members_as_percent_of_their_mean_size": null}}}]}